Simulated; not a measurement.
{"series": "Selective deposition: HfCl₄ [hafnium tetrachloride] on a layer of each inhibitor on bare Pt(111)", "what_changes": "the inhibitor", "about": "These values are gathered from the members' own records, and the series may have further members that aren't given here. A pair of members is compared in the methods that have both. The methods disagree on it if two put it in opposite orders, each by more than any stated margin, and it's otherwise too close to tell if one is within that margin. Signs are counted likewise. A percentage is null where the mean size is within the margin. Agreement between methods doesn't show that they're right.", "quantities": [{"quantity": "the whole precursor's adsorption energy on the full layer, in eV", "methods_and_checks": ["Plane-wave PAW DFT on slabs in the DFT code. Learned potentials proposed the structures, r²SCAN+rVV10 converged them, and any other method is a single point on those. Energies have no zero-point terms. Each member has the fastest of its searched reactions, by transition-state theory at 250 °C and 10 Pa, so the sort can change along the series. A product can fall back until its by-product leaves, or until a further step uses it up, which is assumed to take a second. An H atom that splits off an arriving molecule on a metal is assumed not to return. The layer is one packing in a small periodic cell, on an ideal slab, and a missing molecule repeats in every cell. A real layer has a range of gaps, and boundaries and dirt, and can spread aside to make room. A co-reactant can also change it, as by hydrolysing a silane's remaining ligands. So these numbers don't say whether a real film grows. No barrier in a layer has been checked against a measurement. Forty cases on layers were searched again, from another seed and with twice the effort. In r²SCAN+rVV10, 76 bound states moved by 0.06 eV on average (5% of the binding), and three were lower by 0.2 to 0.9 eV. 126 reactions' tops moved by 0.15 eV (13% of their mean distance from the gas's level): 12 were lower by 0.2 to 1.3 eV, and 14 higher by 0.2 to 1.0. So the fastest rate at 250 °C moved over a hundredfold on 17 of 75 faces. Both searches share their potentials and their rules for sites, and can miss the same path. These are calculated steps on ideal slabs, and no forecast of whether or where a film grows, even where the methods agree. A rule that we built on such steps called 22 of 50 published cases of selective deposition rightly (44%), where always saying “no selectivity” gets 25."], "members": [{"member": "BuPO₃H₂ [butylphosphonic acid]", "r²SCAN+rVV10": -0.97, "rev-vdW-DF2": -0.72, "optB88-vdW": -0.95}, {"member": "BuSH [butanethiol]", "r²SCAN+rVV10": -0.39, "rev-vdW-DF2": -0.32, "optB88-vdW": -0.5}, {"member": "Hacac [acetylacetone (enol)]", "r²SCAN+rVV10": -1.2, "rev-vdW-DF2": -0.82, "optB88-vdW": -1.0}, {"member": "Si(nPr)(OMe)₃ [trimethoxy(propyl)silane]", "r²SCAN+rVV10": -1.38, "rev-vdW-DF2": -1.13, "optB88-vdW": -1.37}, {"member": "SiMe₂(NMe₂)₂ [bis(dimethylamino)dimethylsilane]", "r²SCAN+rVV10": -2.83, "rev-vdW-DF2": -2.33, "optB88-vdW": -2.49}, {"member": "aniline", "note": "It binds more strongly beyond a barrier to its entry.", "r²SCAN+rVV10": -1.3, "rev-vdW-DF2": -1.12, "optB88-vdW": -1.3}, {"member": "butanal", "r²SCAN+rVV10": -0.4, "rev-vdW-DF2": -0.33, "optB88-vdW": -0.5}, {"member": "hexyne [3-hexyne]", "r²SCAN+rVV10": -0.52, "rev-vdW-DF2": -0.44, "optB88-vdW": -0.63}, {"member": "pyridine", "r²SCAN+rVV10": -0.6, "rev-vdW-DF2": -0.41, "optB88-vdW": -0.61}]}, {"quantity": "the energy of the fastest reaction's top on the full layer, from the reactants, in eV"}, {"quantity": "the whole precursor's adsorption energy on the layer with one molecule missing, in eV", "methods_and_checks": ["Plane-wave PAW DFT on slabs in the DFT code. Learned potentials proposed the structures, r²SCAN+rVV10 converged them, and any other method is a single point on those. Energies have no zero-point terms. Each member has the fastest of its searched reactions, by transition-state theory at 250 °C and 10 Pa, so the sort can change along the series. A product can fall back until its by-product leaves, or until a further step uses it up, which is assumed to take a second. An H atom that splits off an arriving molecule on a metal is assumed not to return. The layer is one packing in a small periodic cell, on an ideal slab, and a missing molecule repeats in every cell. A real layer has a range of gaps, and boundaries and dirt, and can spread aside to make room. A co-reactant can also change it, as by hydrolysing a silane's remaining ligands. So these numbers don't say whether a real film grows. No barrier in a layer has been checked against a measurement. Forty cases on layers were searched again, from another seed and with twice the effort. In r²SCAN+rVV10, 76 bound states moved by 0.06 eV on average (5% of the binding), and three were lower by 0.2 to 0.9 eV. 126 reactions' tops moved by 0.15 eV (13% of their mean distance from the gas's level): 12 were lower by 0.2 to 1.3 eV, and 14 higher by 0.2 to 1.0. So the fastest rate at 250 °C moved over a hundredfold on 17 of 75 faces. Both searches share their potentials and their rules for sites, and can miss the same path. These are calculated steps on ideal slabs, and no forecast of whether or where a film grows, even where the methods agree. A rule that we built on such steps called 22 of 50 published cases of selective deposition rightly (44%), where always saying “no selectivity” gets 25."], "members": [{"member": "BuPO₃H₂ [butylphosphonic acid]", "r²SCAN+rVV10": -2.55, "rev-vdW-DF2": -2.0, "optB88-vdW": -2.34}, {"member": "BuSH [butanethiol]", "r²SCAN+rVV10": -0.46, "rev-vdW-DF2": -0.35}, {"member": "Hacac [acetylacetone (enol)]", "r²SCAN+rVV10": -2.15, "rev-vdW-DF2": -1.65, "optB88-vdW": -1.78}, {"member": "Si(nPr)(OMe)₃ [trimethoxy(propyl)silane]", "r²SCAN+rVV10": -2.64, "rev-vdW-DF2": -2.13, "optB88-vdW": -2.26}, {"member": "SiMe₂(NMe₂)₂ [bis(dimethylamino)dimethylsilane]", "note": "The full layer's own pose binds less well without the missing molecule.", "r²SCAN+rVV10": -2.48, "rev-vdW-DF2": -1.98, "optB88-vdW": -2.08}, {"member": "aniline", "r²SCAN+rVV10": -2.69, "rev-vdW-DF2": -2.22, "optB88-vdW": -2.36}, {"member": "butanal", "r²SCAN+rVV10": -1.4, "rev-vdW-DF2": -0.81, "optB88-vdW": -1.03}, {"member": "hexyne [3-hexyne]", "r²SCAN+rVV10": -1.52, "optB88-vdW": -1.21}, {"member": "pyridine", "note": "It binds more strongly beyond a barrier to its entry.", "r²SCAN+rVV10": -0.92, "rev-vdW-DF2": -0.69, "optB88-vdW": -0.92}]}, {"quantity": "the energy of the fastest reaction's top on the layer with one molecule missing, from the reactants, in eV"}]}